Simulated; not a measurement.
{"formula": "Cs4ZnS3", "space_group": "P2_1/c", "property": "Bader charges", "method": {"name": "r²SCAN+rVV10, with Bader's analysis of the density", "program": "our DFT code", "known_error": "In our tests on over 100 crystals, our DFT code's and VASP's mean charges of an element differed by 0.01 e in the median, and by about 0.3 e at most, in perchlorates, where our DFT code's match a calculation with all the electrons."}, "notes": ["A Bader charge is not an oxidation state: in a salt it's usually smaller, and in an alloy it also counts how the atoms share the space.", "Our own script averages the atoms' charges, and gives any maximum of the density on a bond between two like atoms of a non-metal or metalloid to those atoms.", "The remaining notes are on the crystal's structure and ground state.", "The gap in r²SCAN+rVV10 is typically 20 to 30% too narrow, by our tests."], "values": {"mean_charges_e": {"Cs": 0.77, "Zn": 0.76, "S": -1.29}, "mean_basin_volumes_Å3": {"Cs": 40.3, "Zn": 15.5, "S": 39.3}}, "structure": {"cell": {"a": 8.35, "b": 19.284, "c": 8.162, "beta": 112.66}, "sites": [["Cs", "4e", 0.1429, 0.0662, 0.1495], ["Cs", "4e", 0.2037, 0.7107, 0.16], ["Cs", "4e", 0.3216, 0.5017, 0.1802], ["Cs", "4e", 0.3384, 0.1965, 0.7975], ["Zn", "4e", 0.2807, 0.6145, 0.7835], ["S", "4e", 0.0241, 0.5995, 0.8078], ["S", "4e", 0.2985, 0.601, 0.5176], ["S", "4e", 0.4827, 0.1454, 0.4773]], "relaxed_in": "r²SCAN+rVV10", "starting_structure": "a guess, made by putting other elements into another crystal's structure, and relaxing or resizing it with learned potentials"}, "ground_state": {"method": "r²SCAN+rVV10", "program": "our DFT code", "energy_above_hull_meV_per_atom": 6, "magnetic_order": "none"}, "notes_on_the_results": {"notes": ["The basins leave out 3% of the cell, where the density is under 0.001 electrons per bohr³."]}, "run_times": {"this_property": ["Our DFT code, r²SCAN+rVV10 single point with Bader charges (32 atoms, 30 k-points): 57 s on 16 vCPUs (Intel Xeon)."]}}